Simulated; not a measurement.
{"formula": "AlSnO(BO3)", "space_group": "Pnma", "property": "dielectric response", "method": {"name": "r²SCAN perturbation theory, at 0 K", "program": "dft", "known_error": "In our tests against measurements, in r²SCAN, electronic permittivities of main-group and closed-shell compounds were typically 4% too high (65 crystals), and static ones under 20 were 4% off (85, mostly measured at room temperature)."}, "notes": ["The indices and the reflectance, at normal incidence, hold well below the gap and above the vibrations, and the polarisability is by Clausius and Mossotti's relation. A single permittivity is a mean over directions, and the single index and the reflectance follow from the mean electronic permittivity. The principal indices are listed lowest first, and the birefringence is their spread.", "Tensors have x along a and y in the plane of a and b, and a Born tensor is that of the atom at its site's listed position, with a row for each direction of the field. An element's sites are numbered in the structure's order.", "The listed frequencies are harmonic, at Γ and transverse, with each degenerate set given once. Stability away from Γ wasn't calculated.", "The values leave out spin–orbit coupling.", "The remaining notes are on the crystal's structure and ground state.", "The gap in r²SCAN is typically 20 to 30% too narrow, by our tests."], "caution": "Some of these results are doubtful; see the notes after them.", "structure": {"cell": {"a": 7.226, "b": 5.69, "c": 7.746}, "sites": [["Al", "4a", 0, 0, 0], ["Sn", "4c", 0.0933, 0.25, 0.3618], ["B", "4c", 0.2743, 0.25, 0.7646], ["O", "4c", 0.1572, 0.25, 0.9034], ["O", "4c", 0.4009, 0.25, 0.3808], ["O", "8d", 0.1637, 0.5419, 0.1928]], "relaxed_in": "r²SCAN", "starting_structure": "a guess, made by putting other elements into another crystal's structure, and relaxing or resizing it with learned potentials"}, "values": {"static_permittivity": 11.8, "electronic_permittivity": 4.05, "ionic_permittivity": 7.7, "refractive_index": 2.01, "principal_refractive_indices": [1.944, 1.973, 2.116], "birefringence": 0.172, "reflectance_below_the_gap": 0.113, "electronic_polarisability_Å3_per_formula_unit": 9.58, "static_permittivity_tensor": [[16.1, 0, 0], [0, 9.79, 0], [0, 0, 9.38]], "electronic_permittivity_tensor": [[3.78, 0, 0], [0, 4.48, 0], [0, 0, 3.89]], "born_charges_e": [{"site": "Al", "mean": 3.12, "tensor": [[2.91, 0.1, -0.21], [0.05, 3.05, 0.07], [-0.01, 0.05, 3.42]]}, {"site": "Sn", "mean": 2.99, "tensor": [[3.4, 0, 0.45], [0, 2.75, 0], [0.15, 0, 2.84]]}, {"site": "B", "mean": 2.34, "tensor": [[1.72, 0, -0.98], [0, 3.39, 0], [-0.6, 0, 1.9]]}, {"site": "O1", "mean": -1.88, "tensor": [[-2.02, 0, 0.88], [0, -1.73, 0], [0.63, 0, -1.9]]}, {"site": "O2", "mean": -2.25, "tensor": [[-2.89, 0, 0.55], [0, -1.61, 0], [0.32, 0, -2.25]]}, {"site": "O3", "mean": -2.16, "tensor": [[-1.56, -0.54, -0.23], [-0.78, -2.92, 0.39], [-0.06, 0.16, -2.01]]}], "infrared_active_frequencies_cm-1": [111, 120, 140, 142, 199, 241, 251, 279, 290, 318, 325, 353, 366, 404, 415, 456, 458, 466, 498, 500, 528, 555, 655, 660, 663, 676, 687, 690, 697, 726, 971, 982, 1244, 1314, 1319], "permittivity_that_each_adds": [1.41, 0.27, 1.49, 0.09, 0.2, 0.24, 0.15, 0.05, 0.36, 0.01, 0.02, 0.13, 0.24, 0.13, 0.61, 0.02, 0.59, 0.65, 0.06, 0.1, 0.0, 0.06, 0.09, 0.16, 0.03, 0.01, 0.01, 0.0, 0.11, 0.05, 0.0, 0.0, 0.24, 0.06, 0.06], "other_optical_frequencies_cm-1": [87, 100, 108, 111, 116, 141, 157, 213, 222, 235, 237, 253, 256, 317, 323, 327, 334, 348, 351, 361, 395, 396, 400, 409, 446, 456, 462, 533, 538, 577, 598, 639, 658, 659, 671, 708, 711, 716, 733, 961, 977, 1234, 1240, 1242, 1276, 1378], "highest_polar_longitudinal_frequency_cm-1": 1355}, "ground_state": {"method": "r²SCAN", "program": "dft", "energy_above_hull_meV_per_atom": 0, "magnetic_order": "none"}, "notes_on_the_results": {"notes": ["The k-mesh may be coarse for the vibrations. It wasn't refined further, since a small error in their forces would change the static permittivity by under 4%.", "Of the 7.70 that the ions add to the mean permittivity, 1.49 comes from the vibration at 140 cm⁻¹ (kinetic energy 49% Sn, 31% O and 16% Al), 1.41 from that at 111 cm⁻¹ (83% Sn and 12% O) and 0.65 from that at 466 cm⁻¹ (62% Al and 37% O). The polar vibrations' mean frequency, weighted by what each adds and taken over inverse squares, is 177 cm⁻¹.", "The lowest optical vibration's kinetic energy is 99% Sn, and the highest one's 70% B and 29% O.", "The structure's symmetry forbids piezoelectricity."]}, "run_times": {"this_property": ["r²SCAN DFPT Γ-point phonons, permittivity and Born charges with their ground state (28 atoms, 36 k-points, further k-points of its own for the field's response): 54 s on 16 vCPUs (AMD EPYC)."]}}